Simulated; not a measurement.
{"formula": "La2MnRh2", "space_group": "Immm", "property": "magnetocrystalline anisotropy and orbital moments", "method": {"name": "r²SCAN with spin–orbit coupling, in the projected form, by second variation, summed by tetrahedra", "program": "dft", "known_error": "On 20 ferromagnetic metals in our tests, given their measured structures and orders, it had the measured easy direction for 16 and the anisotropy constant within a factor of two for 10, but another order can reverse its sign. r²SCAN has no unique form for spins that can tilt. On 60 random magnets with small cells, in the DFT code but with smearing, older PAW data and coarser k-meshes, the spin–orbit part in its multicollinear form, which we trust less, differed from the projected form's by a median of 21%, and had the other sign for 6. In the projected form, second variation came within 10% of self-consistent runs for 56 of the 58 of those that had both."}, "notes": ["The anisotropy is for 0 K, and includes the dipolar energy. We haven't tested the orbital moments against measurements.", "The remaining notes are on the crystal's structure and ground state.", "r²SCAN can give a metal moments that are too large, or that the real one lacks, and can choose the wrong order."], "caution": "The crystal's structure or ground state is in some doubt; see the notes after the results.", "structure": {"cell": {"a": 4.302, "b": 5.933, "c": 8.714}, "sites": [["La", "4i", 0, 0, 0.3022], ["Mn", "2b", 0, 0.5, 0.5], ["Rh", "4g", 0, 0.2492, 0]], "relaxed_in": "r²SCAN", "starting_structure": "a guess, made by putting other elements into a known structure and scaling its cell"}, "values": {"anisotropy_constant_MJ_per_m3": 0.25, "anisotropy_energy_meV_per_magnetic_atom": 0.17, "easy_axis": "c", "hard_axis": "[1 −0.49 0]", "direction_is_clear_of_the_k_point_error": true, "orbital_moments_μB": {"spins along c": {"Mn": 0.015, "Rh": 0.001}, "spins along [0.93 1 0]": {"Mn": 0.007, "Rh": 0.005}}}, "ground_state": {"method": "r²SCAN", "program": "dft", "energy_above_hull_meV_per_atom": 40, "magnetic_order": "antiferromagnetic"}, "notes_on_the_results": {"notes": ["In the calculated order, spins are opposed in all of the Mn–Mn pairs at 4.30 Å and in half at 5.69 Å. The real crystal's pattern can be another.", "Spin–orbit coupling is added to the collinear state by second variation. In r²SCAN the spin moments within atomic spheres are Mn ±3.90 μB.", "The easiest direction is c. Spins along [0.93 1 0] cost 0.170 meV per magnetic atom more, and along [1 −0.49 0], the hardest, 0.594. The barrier between the first two is K = 0.246 MJ/m³, to within about 0.020 from the k-points and how they are summed. The order has less symmetry than the crystal, and this is for the domain whose spins are reversed by the shortest step along [1 −1 1] and kept by that along [111].", "In meV per magnetic atom, the energy along [0.93 1 0] less that along c is made of +0.181 from spin–orbit coupling in second variation with smearing, −0.021 from removing the smearing and +0.010 from the dipolar fields between the atoms (without a sample's shape). Half the change in each element's spin–orbit energy is La +0.045, Mn +0.234, Rh −0.095. That splits what two elements cause together equally between them, and would add up to the first part if second order were exact.", "Orbital moments are means over a site's atoms, projected on orthogonalised (Löwdin) atomic orbitals, in second variation, and positive where parallel to the atom's spin.", "The dipolar part is summed over the spin density of the run without spin–orbit coupling. It leaves out each atom's field on itself, taking an atom to be all the points that lie nearest to it. With touching spheres as the atoms, it would be +0.013 meV per magnetic atom, in place of +0.010.", "In its projected form, r²SCAN sees the spin density only along the direction that is being tested, so a tilt of the spins away from that direction has no exchange field.", "The finest k-mesh has 1,400 points. The directions' energies are summed on it by tetrahedra, which have no smearing but converge more slowly with the k-mesh. The density, the spin and orbital moments and the elements' shares have a Gaussian smearing of 0.1 eV. The PAW data and the cutoff, of 528 eV, are the defaults of the DFT code.", "The remaining notes are on the crystal's structure and ground state.", "In its magnetic order, a distortion strains the crystal by up to 0.5% and shifts atoms by up to 0.02 Å, which is averaged out in the structure that is given."]}, "run_times": {"this_property": ["r²SCAN single point (10 atoms, 175 k-points, spin-polarised): 53 s on 8 vCPUs (Intel Xeon).", "NumPy and SciPy, dipolar sum over the spin density: 7 s on 8 vCPUs (Intel Xeon).", "r²SCAN single point with force-theorem magnetic anisotropy, continued from the converged state (10 atoms, 175 k-points, 1,400-point k-mesh for the non-self-consistent bands, spin-polarised): 13 min on 8 vCPUs (Intel Xeon).", "Together these used 1.9 vCPU-hours."]}}